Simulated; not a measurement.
{"material": "amorphous Si₆₆Ta₃₄ oxide", "family": "silicate, aluminate and oxynitride glasses", "design": {"Al": 0, "Mg": 0, "Sr": 0, "La": 0, "Y": 0, "Sc": 0, "Ta": 34, "Ti": 0, "nitrogen": 0}, "nominal_atomic_percent": {"Si": 20.82, "Ta": 10.73, "O": 68.45}, "method": "One small cell of this glass, which a learned potential quenched from the melt. r²SCAN in the DFT code relaxed the atoms without spin, in a cell whose volume the potential had set, and HSE06 was run on the result. A gap lies between a cell's highest filled and lowest empty levels at Γ, so tail and defect states count. The formation energy is from the elements' crystals and O₂ and N₂ molecules, with no correction. The quench is many orders of magnitude faster than any real melt's, and the glass has no hydrogen or pores, so a deposited film may be denser or lighter. This composition may crystallise or unmix when it is really melted.", "check_against_measurements": "None of these values has been checked against measurements.", "atoms_in_the_cell": {"O": 52, "Si": 16, "Ta": 8}, "shows_crystalline_order": false, "formation_energy_ev_per_atom": -2.9, "r2scan_gap_ev": 4.366, "hse06_gap_ev": 5.523, "relaxation": {"converged": true, "steps": 6, "energy_change_ev": -0.188, "largest_force_left_ev_per_angstrom": 0.036}, "structure_from_the_learned_potential": {"cubic_cell_side_angstrom": 10.604, "positions_angstrom": {"O": [[9.346, 3.574, 1.454], [9.907, 7.161, 8.202], [5.678, 5.764, 0.621], [4.385, 7.367, 2.316], [2.815, 1.238, 2.977], [0.56, 3.394, 6.764], [8.985, 1.661, 7.601], [7.144, 10.409, 8.045], [1.181, 4.865, 5.008], [9.292, 7.371, 1.379], [3.012, 4.58, 7.1], [1.338, 3.662, 1.018], [8.344, 9.053, 10.08], [3.043, 4.177, 9.728], [0.269, 8.618, 10.068], [7.786, 3.538, 8.985], [0.34, 7.718, 5.796], [4.551, 1.019, 4.949], [6.908, 9.574, 4.491], [8.805, 5.539, 3.289], [9.446, 3.385, 4.637], [2.723, 2.712, 5.26], [3.111, 1.801, 0.316], [7.644, 1.835, 3.372], [9.009, 8.236, 3.809], [3.376, 6.62, 8.786], [6.076, 8.291, 0.436], [1.042, 9.556, 7.519], [5.32, 1.737, 2.365], [9.853, 10.563, 1.843], [7.843, 6.162, 9.743], [4.877, 9.932, 2.981], [2.809, 9.13, 9.321], [3.306, 8.329, 6.805], [5.249, 8.568, 8.57], [8.937, 10.197, 5.937], [6.489, 4.085, 2.846], [3.937, 3.866, 1.665], [8.562, 1.185, 10.13], [6.157, 3.254, 0.373], [2.009, 0.152, 5.285], [0.718, 0.348, 9.771], [2.746, 8.481, 4.12], [10.452, 5.521, 10.497], [6.937, 7.116, 2.589], [6.95, 1.269, 5.844], [5.304, 0.16, 0.027], [8.263, 7.761, 6.204], [5.245, 4.834, 8.472], [2.959, 9.478, 1.56], [9.471, 5.482, 6.246], [10.262, 3.073, 9.614]], "Si": [[10.344, 4.291, 5.631], [8.911, 2.378, 9.05], [3.719, 8.739, 2.848], [10.51, 3.956, 0.344], [9.674, 7.045, 6.617], [1.995, 3.871, 6.072], [8.541, 7.063, 2.781], [2.848, 3.4, 0.533], [5.767, 7.129, 1.493], [3.706, 8.147, 8.376], [8.001, 0.584, 6.876], [5.465, 3.306, 1.846], [8.291, 8.949, 5.081], [2.982, 1.271, 4.587], [1.264, 9.561, 9.104], [3.619, 5.049, 8.518]], "Ta": [[9.722, 10.367, 0.119], [1.827, 8.932, 5.81], [6.545, 4.741, 9.806], [6.241, 0.718, 4.126], [8.378, 3.631, 3.074], [6.409, 9.587, 9.67], [3.907, 0.53, 1.474], [9.473, 7.081, 10.084]]}}, "structure_relaxed_by_dft": {"cubic_cell_side_angstrom": 10.604, "positions_angstrom": {"O": [[9.332, 3.57, 1.427], [9.845, 7.136, 8.168], [5.689, 5.775, 0.638], [4.366, 7.36, 2.352], [2.835, 1.18, 2.994], [0.591, 3.359, 6.692], [8.959, 1.662, 7.615], [7.119, 10.452, 8.067], [1.244, 4.867, 4.995], [9.222, 7.317, 1.352], [3.008, 4.538, 7.124], [1.332, 3.692, 1.029], [8.3, 9.026, 10.061], [3.067, 4.207, 9.774], [0.228, 8.591, 10.047], [7.802, 3.547, 9.025], [0.334, 7.749, 5.787], [4.571, 0.97, 4.958], [6.923, 9.579, 4.482], [8.775, 5.536, 3.265], [9.489, 3.397, 4.593], [2.79, 2.733, 5.212], [3.141, 1.851, 0.361], [7.669, 1.823, 3.334], [9.02, 8.243, 3.794], [3.366, 6.603, 8.749], [6.008, 8.318, 0.465], [1.041, 9.555, 7.541], [5.32, 1.761, 2.391], [9.781, 10.435, 1.817], [7.793, 6.197, 9.721], [4.923, 9.954, 2.935], [2.795, 9.088, 9.333], [3.274, 8.337, 6.803], [5.235, 8.549, 8.542], [8.924, 10.17, 5.97], [6.495, 4.098, 2.857], [3.933, 3.901, 1.723], [8.571, 1.209, 10.183], [6.136, 3.27, 0.389], [2.012, 0.214, 5.356], [0.767, 0.316, 9.86], [2.772, 8.579, 4.135], [10.417, 5.5, 10.447], [6.911, 7.165, 2.625], [6.982, 1.269, 5.81], [5.336, 0.176, 0.013], [8.246, 7.729, 6.155], [5.257, 4.833, 8.479], [3.007, 9.491, 1.552], [9.522, 5.48, 6.194], [10.284, 3.043, 9.61]], "Si": [[10.4, 4.296, 5.582], [8.905, 2.362, 9.076], [3.74, 8.76, 2.852], [10.508, 3.952, 0.325], [9.664, 7.042, 6.579], [2.028, 3.853, 6.044], [8.516, 7.068, 2.78], [2.861, 3.439, 0.579], [5.748, 7.134, 1.519], [3.689, 8.135, 8.372], [7.988, 0.574, 6.888], [5.461, 3.333, 1.867], [8.297, 8.943, 5.072], [3.011, 1.263, 4.597], [1.254, 9.552, 9.135], [3.633, 5.033, 8.52]], "Ta": [[9.691, 10.338, 0.1], [1.81, 8.984, 5.828], [6.549, 4.742, 9.826], [6.256, 0.715, 4.125], [8.384, 3.625, 3.063], [6.381, 9.561, 9.671], [3.934, 0.542, 1.481], [9.445, 7.078, 10.059]]}}, "run_times": ["a learned potential's quench at 7 K/ps in LAMMPS, 4 melts to a run, 4 runs (396 to 403 atoms): 4,685 to 5,192 s each on 4 vCPUs (AMD EPYC).", "a learned potential's quench of 6 small cells in LAMMPS (79 atoms): 220 s on 4 vCPUs (AMD EPYC).", "r²SCAN relaxation, 6 runs (76 to 83 atoms): 37 to 61 s each on 16 vCPUs (AMD EPYC, Intel Xeon).", "r²SCAN single point, 6 runs (76 to 83 atoms): 6 to 22 s each on 16 vCPUs (AMD EPYC, Intel Xeon).", "HSE06 single point, 6 runs (76 to 83 atoms): 14 to 31 s each on 16 vCPUs (AMD EPYC, Intel Xeon)."]}